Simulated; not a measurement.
{"material": "P-4m2 InGaSb₂(100) [zincblende (110)] on F-43m ScNiBi(110)", "family": "junctions of semiconductors and insulators", "design": {"substrate": "ScNiBi", "film": "InGaSb2", "fit": 1}, "method": "One abrupt interface between two stoichiometric slabs in vacuum, at 0 K, with the film strained to the substrate. Indices are on the axes of each space group's standard setting. Each crystal was relaxed beforehand in r²SCAN+rVV10 in VASP. The learned potential PET-MAD ranked its faces and endings, and with D3 chose the arrangement, and but for magnetic metals and some other magnets set the film's thinning and inner displacements and each slab's far face, which DFT holds as they are. r²SCAN+rVV10 in our DFT code (PAW, 480 eV, dipole correction) relaxed up to 6 Å on each side of the interface, and the same atoms of each slab alone, for up to three pairs of endings. The values are those of the pair with the highest work of separation less the cost of its two cuts, which is the potential's less what the bare slabs gain in DFT. Band edges are those of the unstrained bulk crystals in HSE06, plus any spin–orbit shift from r²SCAN in VASP, lined up by the atoms' potentials in each slab's middle, and followed to the interface along any field there.", "check_against_measurements": {"summary": "The valence offsets were compared with published measurements on 103 pairs, whatever face was measured, and the conduction offsets on 40, many of them derived from measured gaps. They were 0.91 and 0.93 eV off (root mean square). Half of the valence offsets were within 0.38 eV, but 19 missed by over 1 eV, and the worst by 3.9 eV. Sorted afterwards, those with a face that is said to be made neutral by a partly filled plane, or with a warning of a field, did no better than predicting no change, and those with a gap of over 6 eV were about 1.2 eV off. The work and the dipole are unchecked. About a fifth of the library was added after this comparison: most of its magnets, ordered alloys and semimetals, every crystal of over 24 atoms, and those with Pr, Nd or a noble gas.", "properties": {"valence offset": {"bar": "missed, with a mean error in a change of 0.92 eV, against a bar of 0.35 and 1.76 for predicting no change", "least_change_taken_as_resolved": "0.95 eV"}, "conduction offset": {"bar": "missed, with a mean error in a change of 0.70 eV, against a bar of 0.35 and 1.42 for predicting no change", "least_change_taken_as_resolved": "0.95 eV"}}}, "known_limit": "Our DFT code often warns that a k-mesh, which is shifted off Γ, lacks the crystal's symmetry. For 107 bulk crystals with that warning, the HSE06 gaps were within 0.1 eV of VASP's. Its effect on the slabs is untested.", "warnings": ["Spin–orbit coupling may close or invert ScNiBi's gap, which these edges don't allow for, so they may be out by a few tenths of an eV.", "Under this face, InGaSb₂'s ordered cell has planes with unlike shares of In and Ga, where a random alloy's are alike. So its bare levels and the values belong to this ordering and ending, and needn't be the alloy's.", "InGaSb₂ is a small ordered cell, which stands for a crystal whose mixed atoms are usually disordered. Its gap and band edges may differ from a random one's by a few tenths of an eV.", "Nothing tests how far the two crystals would react in time, or whether this interface could be grown. Other faces, endings or oxygen contents can give very different values."], "caution": "Some of these results are doubtful; see the notes after them.", "substrate": {"formula": "ScNiBi", "space_group": "F-43m", "lattice_lengths_A": [6.195, 6.195, 6.195], "face": "(110)", "cells_in_the_ending": 1, "outer_planes_before_relaxing": "ScNiBi, ScNiBi at 2.2 Å", "on_the_relaxed_bare_face": "each element's outermost atom lies at a depth of 0.0 Å for Bi, 0.3 Å for Sc and 0.4 Å for Ni", "hse06_gap_eV": 0.2, "r2scan_rvv10_gap_without_spin_orbit_coupling_eV": 0.26, "spin_orbit_coupling_included": true, "bare_ionisation_energy_eV": 3.84, "bare_electron_affinity_eV": 3.64}, "film": {"formula": "InGaSb2", "space_group": "P-4m2", "lattice_lengths_A": [4.445, 4.445, 6.388], "face": "(100)", "cells_in_the_ending": 1, "outer_planes_before_relaxing": "GaSb, InSb at 2.2 Å", "on_the_relaxed_bare_face": "each element's outermost atom lies at a depth of 0.0 Å for Sb, 0.9 Å for Ga and 2.5 Å for In", "note": "The lattice lengths are the unstrained crystal's, and the bare levels the strained film's.", "hse06_gap_eV": 0.11, "r2scan_rvv10_gap_without_spin_orbit_coupling_eV": 0.06, "spin_orbit_coupling_included": true, "bare_ionisation_energy_eV": 4.53, "bare_electron_affinity_eV": 4.42}, "fit": "1 cell of InGaSb₂(100) on 1 of ScNiBi(110), with [010] along [1-10], in 27.1 Å² and 53 atoms; the film is strained by −1.4% and −3.0% in the plane and +1.8% along its normal", "values": {"valence_offset_eV": -0.53, "conduction_offset_eV": -0.62, "work_of_separation_J_per_m2": 1.86, "shortest_distance_across_A": 2.52, "interface_dipole_eV": 0.16, "alignment": "a broken gap (type III), with the lower conduction edge in InGaSb₂ and the higher valence edge in ScNiBi"}, "standard_errors": {"work_of_separation_J_per_m2": 0.02, "valence_offset_eV": 0.2, "conduction_offset_eV": 0.2, "interface_dipole_eV": 0.21, "shortest_distance_across_A": 0.01}, "definitions": {"valence_offset_eV": "The film's valence edge less the substrate's.", "conduction_offset_eV": "The film's conduction edge less the substrate's.", "work_of_separation_J_per_m2": "The energy to part the interface into two relaxed slabs, with the film still strained.", "shortest_distance_across_A": "The shortest distance between an atom of the substrate and one of the film.", "interface_dipole_eV": "How far joining raises the film's levels against the substrate's, from where a common vacuum level puts them.", "standard_errors": "Rough allowances for tied endings, a field in a slab, charge in r²SCAN's bands or a semimetal's gap on the k-mesh. They aren't statistical, and leave out the method's own error."}, "search": ["the learned potential PET-MAD, with D3's dispersion, relaxed 32 placings of 2 pairs of endings, and has a work of separation of 1.87 J/m² for this one", "ScNiBi ends, before relaxing and in one cell of its face, in ScNiBi, ScNiBi at 2.2 Å", "InGaSb₂ ends, before relaxing and in one cell of its face, in GaSb, InSb at 2.2 Å", "InGaSb₂'s indices are on its ordered cell's axes, and its (100) is the (110) face of its parent zincblende"], "other_endings": ["in the same DFT with InGaSb₂ ending in InSb, GaSb at 2.2 Å, which ranks 0.05 J/m² behind: valence offset −0.51 eV, conduction offset −0.60 eV, dipole +0.01 eV and work of separation 1.81 J/m², with a bare ionisation energy of 4.36 eV for InGaSb₂ and Sb–Ni nearest across (its joined cell's furthest atom, of Sb, moved 0.22 Å; less sure, for charge in r²SCAN's own bands)", "another pair of endings ties with the first, in this ranking or in the potential's alone, so its values could have come first"], "bonding": "shortest distance across 2.52 Å (Sb–Ni, the film's atom first); contacts within 1.17 times their covalent radii and 0.7 Å of both atoms' shortest: Sb–Ni 3.7 per nm² at 2.52 Å, Ga–Bi 3.7 per nm² at 2.82 Å, Ga–Sc 3.7 per nm² at 2.84 Å, Sb–Sc 7.4 per nm² at 3.06 Å", "structure": {"cell_A": [[4.381, 0.0, 0.0], [0.0, 6.195, 0.0], [0.0, 0.0, 60.48]], "symbols": "Sc Ni Bi Sc Ni Bi Sc Ni Bi Sc Ni Bi Sc Ni Bi Sc Ni Bi Sc Ni Bi Sc Ni Bi Sc Ni Bi Sc Ni Bi Sc Ni Bi In Sb Ga Sb In Sb Ga Sb In Sb Ga Sb In Sb Ga Sb In Sb Ga Sb", "substrate_atoms": 33, "positions_from_the_learned_potential_A": [[4.38, 0.11, 8.12], [2.19, 1.65, 8.19], [0.0, 3.16, 7.82], [2.19, 3.09, 10.14], [0.0, 4.64, 10.18], [2.19, 6.18, 10.22], [0.0, 0.0, 12.39], [2.19, 1.55, 12.39], [0.0, 3.1, 12.37], [2.19, 3.1, 14.56], [0.0, 4.65, 14.56], [2.19, 0.0, 14.56], [4.38, 0.0, 16.75], [2.19, 1.55, 16.75], [0.0, 3.1, 16.75], [2.19, 3.1, 18.94], [4.38, 4.65, 18.94], [2.19, 0.0, 18.94], [0.0, 0.0, 21.13], [2.19, 1.55, 21.13], [4.38, 3.1, 21.13], [2.19, 3.1, 23.32], [0.0, 4.65, 23.32], [2.19, 0.0, 23.32], [0.0, 6.19, 25.49], [2.19, 1.55, 25.48], [4.38, 3.09, 25.51], [2.19, 3.1, 27.72], [0.0, 4.62, 27.69], [2.19, 6.19, 27.65], [0.0, 0.0, 29.8], [2.19, 1.52, 29.79], [4.38, 3.05, 29.93], [2.17, 2.14, 51.93], [4.36, 3.64, 52.66], [4.37, 4.73, 50.22], [2.18, 0.02, 50.15], [2.18, 1.68, 47.9], [4.37, 3.38, 47.9], [4.37, 4.79, 45.64], [2.18, 0.06, 45.64], [2.18, 1.68, 43.38], [4.37, 3.38, 43.37], [4.37, 4.79, 41.11], [2.18, 0.06, 41.11], [2.18, 1.68, 38.85], [4.37, 3.38, 38.85], [4.37, 4.82, 36.63], [2.18, 0.08, 36.56], [2.18, 1.67, 34.27], [4.37, 3.36, 34.4], [4.38, 4.71, 32.19], [2.19, 0.15, 31.92]], "relaxed_positions_A": [[4.38, 0.11, 8.12], [2.19, 1.65, 8.19], [0.0, 3.16, 7.82], [2.19, 3.09, 10.14], [0.0, 4.64, 10.18], [2.19, 6.18, 10.22], [0.0, 0.0, 12.39], [2.19, 1.55, 12.39], [0.0, 3.1, 12.37], [2.19, 3.1, 14.56], [0.0, 4.65, 14.56], [2.19, 0.0, 14.56], [4.38, 0.0, 16.75], [2.19, 1.55, 16.75], [0.0, 3.1, 16.75], [2.19, 3.1, 18.94], [4.38, 4.65, 18.94], [2.19, 0.0, 18.94], [0.0, 0.0, 21.13], [2.19, 1.55, 21.13], [4.38, 3.1, 21.13], [2.19, 3.1, 23.32], [0.0, 4.65, 23.32], [2.19, 0.0, 23.32], [-0.0, 6.2, 25.49], [2.19, 1.55, 25.5], [4.38, 3.1, 25.51], [2.19, 3.1, 27.71], [-0.0, 4.65, 27.71], [2.19, 6.19, 27.65], [-0.0, 0.02, 29.8], [2.19, 1.5, 29.82], [4.38, 3.06, 29.91], [2.17, 2.14, 51.98], [4.36, 3.65, 52.71], [4.38, 4.74, 50.27], [2.19, 0.02, 50.2], [2.18, 1.69, 47.95], [4.37, 3.38, 47.95], [4.37, 4.79, 45.68], [2.18, 0.06, 45.68], [2.18, 1.69, 43.42], [4.37, 3.38, 43.42], [4.37, 4.79, 41.16], [2.18, 0.06, 41.16], [2.18, 1.69, 38.9], [4.37, 3.38, 38.89], [4.37, 4.81, 36.66], [2.18, 0.09, 36.6], [2.18, 1.66, 34.29], [4.38, 3.36, 34.44], [4.38, 4.7, 32.21], [2.19, 0.15, 31.94]], "largest_force_eV_per_A": 0.039}, "notes_on_the_results": {"warnings": ["r²SCAN inverts InGaSb₂'s bands, at least with spin–orbit coupling, so its shifts are those of its p and s levels at Γ, which were told apart once beforehand. Its edges are less sure for that.", "In r²SCAN's narrower gaps the two crystals' bands overlap, so charge that passes between them may make the offsets too small."]}, "run_times": ["structure search with the learned potential PET-MAD and D3 (53 atoms): 113 s on 16 vCPUs (AMD EPYC).", "r²SCAN+rVV10 potentials and edges of a bulk crystal in our DFT code, 2 runs (3 to 4 atoms): 4 to 10 s each on 16 vCPUs (AMD EPYC).", "HSE06 band edges of a bulk crystal in our DFT code, 2 runs (3 to 4 atoms): 6 to 7 s each on 16 vCPUs (AMD EPYC).", "r²SCAN+rVV10 relaxation of a slab in our DFT code, 5 runs (20 to 53 atoms): 60 to 454 s each on 16 vCPUs (Intel Xeon).", "r²SCAN+rVV10 single point of a slab in our DFT code, 5 runs (20 to 53 atoms): 19 to 281 s each on 16 vCPUs (AMD EPYC, Intel Xeon)."]}